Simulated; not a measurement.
{"material": "C2/c Y₂MoO₆(100) on P6₃mc GaN(11-20)", "family": "junctions of semiconductors and insulators", "design": {"substrate": "GaN", "film": "Y2MoO6", "fit": 1}, "method": "One abrupt interface between two stoichiometric slabs in vacuum, at 0 K, with the film strained to the substrate. Indices are on the axes of each space group's standard setting. Each crystal was relaxed beforehand in r²SCAN+rVV10 in VASP. The learned potential PET-MAD ranked its faces and endings, and with D3 chose the arrangement, and but for magnetic metals and some other magnets set the film's thinning and inner displacements and each slab's far face, which DFT holds as they are. r²SCAN+rVV10 in our DFT code (PAW, 480 eV, dipole correction) relaxed up to 6 Å on each side of the interface, and the same atoms of each slab alone, for up to three pairs of endings. The values are those of the pair with the highest work of separation less the cost of its two cuts, which is the potential's less what the bare slabs gain in DFT. Band edges are those of the unstrained bulk crystals in HSE06, plus any spin–orbit shift from r²SCAN in VASP, lined up by the atoms' potentials in each slab's middle, and followed to the interface along any field there.", "check_against_measurements": {"summary": "The valence offsets were compared with published measurements on 103 pairs, whatever face was measured, and the conduction offsets on 40, many of them derived from measured gaps. They were 0.91 and 0.93 eV off (root mean square). Half of the valence offsets were within 0.38 eV, but 19 missed by over 1 eV, and the worst by 3.9 eV. Sorted afterwards, those with a face that is said to be made neutral by a partly filled plane, or with a warning of a field, did no better than predicting no change, and those with a gap of over 6 eV were about 1.2 eV off. The work and the dipole are unchecked. About a fifth of the library was added after this comparison: most of its magnets, ordered alloys and semimetals, every crystal of over 24 atoms, and those with Pr, Nd or a noble gas.", "properties": {"valence offset": {"bar": "missed, with a mean error in a change of 0.92 eV, against a bar of 0.35 and 1.76 for predicting no change", "least_change_taken_as_resolved": "0.95 eV"}, "conduction offset": {"bar": "missed, with a mean error in a change of 0.70 eV, against a bar of 0.35 and 1.42 for predicting no change", "least_change_taken_as_resolved": "0.95 eV"}}}, "warnings": ["Only those faces of Y₂MoO₆ that have small cells were tried, so it may have one of lower energy.", "Nothing tests how far the two crystals would react in time, or whether this interface could be grown. Other faces, endings or oxygen contents can give very different values."], "caution": "Some of these results are doubtful; see the notes after them.", "substrate": {"formula": "GaN", "space_group": "P6_3mc", "lattice_lengths_A": [3.182, 3.182, 5.183], "face": "(11-20)", "cells_in_the_ending": 1, "outer_planes_before_relaxing": "Ga₂N₂, Ga₂N₂ at 1.6 Å", "on_the_relaxed_bare_face": "each element's outermost atom lies at a depth of 0.0 Å for N and 0.2 Å for Ga", "hse06_gap_eV": 3.2, "r2scan_rvv10_gap_without_spin_orbit_coupling_eV": 2.32, "spin_orbit_coupling_included": true, "bare_ionisation_energy_eV": 6.62, "bare_electron_affinity_eV": 3.43}, "film": {"formula": "Y2MoO6", "space_group": "C2/c", "lattice_lengths_A": [16.307, 10.98, 5.335], "face": "(100)", "cells_in_the_ending": 1, "outer_planes_before_relaxing": "O₄, Y₂Mo₂ at 1.1 Å, O₄ at 2.1 Å, O₄ at 2.5 Å", "on_the_relaxed_bare_face": "each element's outermost atom lies at a depth of 0.0 Å for O, 1.1 Å for Mo and 1.3 Å for Y", "note": "The lattice lengths are the unstrained crystal's, and the bare levels the strained film's.", "hse06_gap_eV": 3.33, "r2scan_rvv10_gap_without_spin_orbit_coupling_eV": 2.3, "spin_orbit_coupling_included": true, "bare_ionisation_energy_eV": 6.84, "bare_electron_affinity_eV": 3.5}, "fit": "1 cell of Y₂MoO₆(100) on 2 of GaN(11-20), with [001] along [0001], in 57.1 Å² and 204 atoms; the film is strained by +0.4% and −2.9% in the plane and +1.2% along its normal", "values": {"valence_offset_eV": -0.85, "conduction_offset_eV": -0.72, "work_of_separation_J_per_m2": 2.2, "shortest_distance_across_A": 1.85, "interface_dipole_eV": -0.64, "alignment": "staggered (type II), with the lower conduction edge in Y₂MoO₆ and the higher valence edge in GaN"}, "standard_errors": {}, "definitions": {"valence_offset_eV": "The film's valence edge less the substrate's.", "conduction_offset_eV": "The film's conduction edge less the substrate's.", "work_of_separation_J_per_m2": "The energy to part the interface into two relaxed slabs, with the film still strained.", "shortest_distance_across_A": "The shortest distance between an atom of the substrate and one of the film.", "interface_dipole_eV": "How far joining raises the film's levels against the substrate's, from where a common vacuum level puts them."}, "search": ["the learned potential PET-MAD, with D3's dispersion, relaxed 32 placings, and has a work of separation of 2.14 J/m² for this one", "GaN ends, before relaxing and in one cell of its face, in Ga₂N₂, Ga₂N₂ at 1.6 Å", "Y₂MoO₆ ends, before relaxing and in one cell of its face, in O₄, Y₂Mo₂ at 1.1 Å, O₄ at 2.1 Å, O₄ at 2.5 Å"], "other_endings": [], "bonding": "shortest distance across 1.85 Å (O–Ga, the film's atom first); contacts within 1.17 times their covalent radii and 0.7 Å of both atoms' shortest: O–Ga 7.0 per nm² at 1.85–1.89 Å, Mo–N 3.5 per nm² at 2.19 Å, Y–N 3.5 per nm² at 2.35 Å", "structure": {"cell_A": [[5.183, 0.0, 0.0], [0.0, 11.024, 0.0], [0.0, 0.0, 56.0]], "symbols": "Ga Ga N N Ga Ga N N Ga Ga N N Ga Ga N N Ga Ga N N Ga Ga N N Ga Ga N N Ga Ga N N Ga Ga N N Ga Ga N N Ga Ga N N Ga Ga N N Ga Ga N N Ga Ga N N Ga Ga N N Ga Ga N N Ga Ga N N Ga Ga N N Ga Ga N N Ga Ga N N Ga Ga N N Ga Ga N N Ga Ga N N Ga Ga N N O O O O Y Y Mo Mo O O O O O O O O Y Y Y Y O O O O O O O O Mo Mo Y Y O O O O O O O O Y Y Mo Mo O O O O O O O O Y Y Y Y O O O O O O O O Mo Mo Y Y O O O O O O O O Y Y Mo Mo O O O O O O O O Y Y Y Y O O O O O O O O Mo Mo Y Y O O O O", "substrate_atoms": 96, "positions_from_the_learned_potential_A": [[5.06, 0.73, 7.47], [2.46, 4.78, 7.47], [3.25, 0.93, 7.24], [0.66, 4.57, 7.24], [5.18, 3.65, 8.79], [2.59, 1.86, 8.79], [3.23, 3.68, 8.83], [0.64, 1.84, 8.83], [5.18, 0.91, 10.45], [2.59, 4.6, 10.45], [3.22, 0.93, 10.42], [0.63, 4.58, 10.42], [5.18, 3.67, 12.01], [2.59, 1.84, 12.01], [3.23, 3.67, 12.01], [0.64, 1.84, 12.01], [5.18, 0.92, 13.6], [2.59, 4.59, 13.6], [3.23, 0.92, 13.6], [0.64, 4.59, 13.6], [5.18, 3.67, 15.2], [2.59, 1.84, 15.2], [3.23, 3.67, 15.2], [0.64, 1.84, 15.2], [5.18, 0.92, 16.79], [2.59, 4.59, 16.79], [3.23, 0.92, 16.79], [0.64, 4.59, 16.79], [5.18, 3.67, 18.38], [2.59, 1.84, 18.38], [3.23, 3.67, 18.38], [0.64, 1.84, 18.38], [0.0, 0.91, 19.97], [2.59, 4.6, 19.96], [3.24, 0.91, 19.94], [0.64, 4.61, 19.94], [0.0, 3.67, 21.51], [2.6, 1.84, 21.51], [3.23, 3.68, 21.54], [0.64, 1.84, 21.54], [0.01, 0.91, 23.16], [2.6, 4.6, 23.16], [3.25, 0.88, 23.05], [0.66, 4.63, 23.05], [5.15, 3.67, 24.55], [2.56, 1.85, 24.55], [3.25, 3.62, 24.68], [0.66, 1.9, 24.68], [5.06, 6.24, 7.47], [2.46, 10.3, 7.47], [3.25, 6.45, 7.24], [0.66, 10.09, 7.24], [5.18, 9.17, 8.79], [2.59, 7.37, 8.79], [3.23, 9.19, 8.83], [0.64, 7.35, 8.83], [5.18, 6.42, 10.45], [2.59, 10.11, 10.45], [3.22, 6.44, 10.42], [0.63, 10.09, 10.42], [5.18, 9.19, 12.01], [2.59, 7.35, 12.01], [3.23, 9.19, 12.01], [0.64, 7.35, 12.01], [5.18, 6.43, 13.6], [2.59, 10.11, 13.6], [3.23, 6.43, 13.6], [0.64, 10.11, 13.6], [5.18, 9.19, 15.2], [2.59, 7.35, 15.2], [3.23, 9.19, 15.2], [0.64, 7.35, 15.2], [5.18, 6.43, 16.79], [2.59, 10.11, 16.79], [3.23, 6.43, 16.79], [0.64, 10.11, 16.79], [5.18, 9.19, 18.38], [2.59, 7.35, 18.38], [3.23, 9.19, 18.38], [0.64, 7.35, 18.38], [0.0, 6.44, 19.98], [2.59, 10.1, 19.98], [3.23, 6.44, 19.96], [0.64, 10.1, 19.96], [0.0, 9.19, 21.55], [2.59, 7.35, 21.55], [3.23, 9.18, 21.58], [0.64, 7.36, 21.58], [0.01, 6.44, 23.21], [2.6, 10.1, 23.21], [3.24, 6.45, 23.14], [0.65, 10.09, 23.14], [0.01, 9.14, 24.71], [2.6, 7.4, 24.7], [3.25, 9.22, 24.88], [0.66, 7.32, 24.88], [0.59, 7.85, 48.76], [3.18, 8.69, 48.75], [4.0, 5.7, 48.69], [1.41, 10.84, 48.69], [2.65, 4.27, 47.5], [0.06, 1.24, 47.5], [4.94, 6.84, 47.68], [2.35, 9.7, 47.68], [1.09, 5.86, 46.88], [3.68, 10.69, 46.88], [1.16, 2.94, 46.66], [3.75, 2.57, 46.67], [4.18, 7.86, 46.36], [1.59, 8.68, 46.36], [3.62, 5.29, 46.02], [1.03, 0.22, 46.02], [2.5, 1.56, 45.07], [5.09, 3.95, 45.07], [2.45, 6.86, 45.1], [5.04, 9.68, 45.1], [3.81, 0.16, 43.94], [1.22, 5.36, 43.94], [3.32, 8.62, 43.82], [0.73, 7.92, 43.82], [1.15, 2.55, 43.67], [3.74, 2.96, 43.67], [1.27, 10.67, 43.4], [3.87, 5.86, 43.4], [2.68, 9.81, 42.65], [0.09, 6.72, 42.66], [4.91, 1.46, 42.44], [2.32, 4.05, 42.44], [3.9, 10.51, 41.5], [1.31, 6.03, 41.5], [1.87, 8.84, 41.38], [4.46, 7.69, 41.38], [3.2, 2.19, 40.93], [0.61, 3.32, 40.93], [1.17, 0.52, 40.81], [3.76, 4.99, 40.81], [0.16, 9.56, 39.87], [2.75, 6.97, 39.87], [2.39, 1.21, 39.66], [4.98, 4.3, 39.66], [3.79, 0.36, 38.92], [1.2, 5.16, 38.92], [3.92, 8.48, 38.67], [1.33, 8.05, 38.67], [1.74, 2.39, 38.48], [4.33, 3.12, 38.48], [1.25, 10.86, 38.38], [3.84, 5.67, 38.38], [5.18, 7.09, 37.24], [2.59, 9.45, 37.24], [5.18, 1.27, 37.24], [2.59, 4.24, 37.24], [1.34, 5.67, 36.09], [3.92, 10.86, 36.09], [0.84, 3.12, 36.0], [3.44, 2.39, 36.0], [3.85, 8.05, 35.8], [1.25, 8.48, 35.8], [3.98, 5.16, 35.56], [1.39, 0.35, 35.56], [0.2, 4.3, 34.82], [2.79, 1.21, 34.82], [2.43, 6.97, 34.6], [5.02, 9.56, 34.6], [1.42, 4.99, 33.66], [4.01, 0.52, 33.66], [4.57, 3.33, 33.54], [1.98, 2.18, 33.55], [0.72, 7.7, 33.09], [3.31, 8.83, 33.09], [3.87, 6.03, 32.98], [1.28, 10.5, 32.98], [2.86, 4.05, 32.03], [0.27, 1.46, 32.04], [5.09, 6.72, 31.82], [2.5, 9.81, 31.82], [1.3, 5.86, 31.06], [3.9, 10.67, 31.06], [1.46, 2.96, 30.8], [4.05, 2.55, 30.8], [4.48, 7.91, 30.59], [1.89, 8.62, 30.6], [3.95, 5.37, 30.63], [1.36, 0.14, 30.63], [2.65, 1.58, 29.38], [0.06, 3.93, 29.38], [2.75, 6.78, 29.42], [0.16, 9.75, 29.42], [3.97, 10.83, 28.11], [1.38, 5.71, 28.1], [2.72, 8.58, 27.64], [0.13, 7.96, 27.63], [1.38, 2.75, 27.96], [3.97, 2.77, 27.97], [1.48, 11.02, 28.09], [4.07, 5.52, 28.1], [2.59, 10.14, 26.82], [5.18, 6.4, 26.82], [0.06, 1.31, 26.89], [2.65, 4.21, 26.89], [3.21, 0.73, 25.93], [0.61, 4.78, 25.93], [0.92, 10.18, 25.96], [3.51, 6.36, 25.96]], "relaxed_positions_A": [[5.06, 0.73, 7.47], [2.46, 4.78, 7.47], [3.25, 0.93, 7.24], [0.66, 4.57, 7.24], [5.18, 3.65, 8.79], [2.59, 1.86, 8.79], [3.23, 3.68, 8.83], [0.64, 1.84, 8.83], [5.18, 0.91, 10.45], [2.59, 4.6, 10.45], [3.22, 0.93, 10.42], [0.63, 4.58, 10.42], [5.18, 3.67, 12.01], [2.59, 1.84, 12.01], [3.23, 3.67, 12.01], [0.64, 1.84, 12.01], [5.18, 0.92, 13.6], [2.59, 4.59, 13.6], [3.23, 0.92, 13.6], [0.64, 4.59, 13.6], [5.18, 3.67, 15.2], [2.59, 1.84, 15.2], [3.23, 3.67, 15.2], [0.64, 1.84, 15.2], [5.18, 0.92, 16.79], [2.59, 4.59, 16.79], [3.23, 0.92, 16.79], [0.64, 4.59, 16.79], [5.18, 3.67, 18.38], [2.59, 1.84, 18.38], [3.23, 3.67, 18.38], [0.64, 1.84, 18.38], [-0.0, 0.91, 19.96], [2.59, 4.6, 19.96], [3.23, 0.91, 19.95], [0.64, 4.61, 19.95], [-0.0, 3.67, 21.51], [2.59, 1.84, 21.51], [3.23, 3.68, 21.54], [0.64, 1.83, 21.54], [0.0, 0.91, 23.16], [2.59, 4.6, 23.16], [3.24, 0.87, 23.06], [0.65, 4.64, 23.06], [5.14, 3.66, 24.55], [2.55, 1.85, 24.55], [3.24, 3.62, 24.68], [0.65, 1.9, 24.68], [5.06, 6.24, 7.47], [2.46, 10.3, 7.47], [3.25, 6.45, 7.24], [0.66, 10.09, 7.24], [5.18, 9.17, 8.79], [2.59, 7.37, 8.79], [3.23, 9.19, 8.83], [0.64, 7.35, 8.83], [5.18, 6.42, 10.45], [2.59, 10.11, 10.45], [3.22, 6.44, 10.42], [0.63, 10.09, 10.42], [5.18, 9.19, 12.01], [2.59, 7.35, 12.01], [3.23, 9.19, 12.01], [0.64, 7.35, 12.01], [5.18, 6.43, 13.6], [2.59, 10.11, 13.6], [3.23, 6.43, 13.6], [0.64, 10.11, 13.6], [5.18, 9.19, 15.2], [2.59, 7.35, 15.2], [3.23, 9.19, 15.2], [0.64, 7.35, 15.2], [5.18, 6.43, 16.79], [2.59, 10.11, 16.79], [3.23, 6.43, 16.79], [0.64, 10.11, 16.79], [5.18, 9.19, 18.38], [2.59, 7.35, 18.38], [3.23, 9.19, 18.38], [0.64, 7.35, 18.38], [0.0, 6.44, 19.98], [2.59, 10.1, 19.98], [3.23, 6.44, 19.97], [0.64, 10.1, 19.97], [-0.0, 9.18, 21.55], [2.59, 7.35, 21.55], [3.23, 9.18, 21.59], [0.64, 7.35, 21.59], [0.0, 6.44, 23.21], [2.59, 10.1, 23.21], [3.23, 6.46, 23.15], [0.64, 10.08, 23.15], [0.0, 9.14, 24.73], [2.59, 7.39, 24.73], [3.23, 9.22, 24.9], [0.64, 7.32, 24.9], [0.61, 7.85, 48.73], [3.2, 8.69, 48.73], [4.02, 5.7, 48.66], [1.43, 10.84, 48.67], [2.67, 4.28, 47.47], [0.08, 1.24, 47.47], [4.97, 6.84, 47.65], [2.37, 9.71, 47.65], [1.12, 5.86, 46.85], [3.71, 10.69, 46.85], [1.18, 2.94, 46.64], [3.77, 2.58, 46.64], [4.2, 7.86, 46.33], [1.61, 8.68, 46.33], [3.65, 5.29, 45.99], [1.06, 0.22, 45.99], [2.52, 1.56, 45.04], [5.11, 3.96, 45.04], [2.47, 6.86, 45.07], [5.06, 9.68, 45.07], [3.83, 0.16, 43.92], [1.24, 5.36, 43.91], [3.34, 8.62, 43.79], [0.75, 7.92, 43.79], [1.18, 2.55, 43.64], [3.77, 2.96, 43.64], [1.3, 10.67, 43.37], [3.89, 5.87, 43.37], [2.7, 9.81, 42.63], [0.11, 6.72, 42.63], [4.93, 1.46, 42.41], [2.34, 4.05, 42.41], [3.92, 10.51, 41.47], [1.33, 6.03, 41.47], [1.89, 8.84, 41.35], [4.48, 7.69, 41.36], [3.22, 2.19, 40.9], [0.63, 3.32, 40.9], [1.19, 0.52, 40.79], [3.78, 4.99, 40.79], [0.18, 9.57, 39.84], [2.77, 6.97, 39.84], [2.41, 1.21, 39.63], [5.0, 4.3, 39.63], [3.82, 0.36, 38.89], [1.22, 5.16, 38.89], [3.95, 8.48, 38.65], [1.36, 8.05, 38.65], [1.76, 2.39, 38.45], [4.36, 3.12, 38.45], [1.28, 10.86, 38.36], [3.86, 5.68, 38.36], [5.2, 7.09, 37.21], [2.61, 9.45, 37.21], [5.2, 1.27, 37.21], [2.61, 4.25, 37.21], [1.36, 5.67, 36.07], [3.95, 10.87, 36.06], [0.87, 3.12, 35.97], [3.46, 2.39, 35.97], [3.87, 8.05, 35.78], [1.28, 8.48, 35.77], [4.0, 5.16, 35.53], [1.41, 0.35, 35.53], [0.22, 4.3, 34.79], [2.82, 1.21, 34.79], [2.45, 6.97, 34.58], [5.04, 9.56, 34.58], [1.44, 4.99, 33.64], [4.03, 0.52, 33.63], [4.59, 3.33, 33.52], [2.0, 2.18, 33.52], [0.74, 7.7, 33.07], [3.33, 8.83, 33.07], [3.89, 6.03, 32.95], [1.3, 10.5, 32.95], [2.88, 4.05, 32.01], [0.29, 1.46, 32.01], [5.11, 6.73, 31.79], [2.52, 9.81, 31.8], [1.33, 5.86, 31.03], [3.92, 10.68, 31.03], [1.48, 2.96, 30.79], [4.07, 2.56, 30.79], [4.5, 7.92, 30.58], [1.91, 8.61, 30.59], [3.98, 5.38, 30.61], [1.38, 0.13, 30.61], [2.67, 1.57, 29.36], [0.08, 3.94, 29.35], [2.79, 6.8, 29.37], [0.2, 9.74, 29.37], [3.98, 10.81, 28.08], [1.39, 5.73, 28.08], [2.7, 8.59, 27.67], [0.11, 7.94, 27.67], [1.4, 2.75, 27.96], [3.99, 2.76, 27.96], [1.49, 11.03, 28.08], [4.08, 5.5, 28.08], [2.61, 10.13, 26.79], [5.2, 6.41, 26.79], [0.07, 1.31, 26.88], [2.66, 4.21, 26.88], [3.19, 0.76, 25.95], [0.6, 4.75, 25.95], [0.9, 10.17, 25.98], [3.49, 6.36, 25.98]], "largest_force_eV_per_A": 0.018}, "notes_on_the_results": {"warnings": ["The joined cell has rearranged, moving an atom of O in Y₂MoO₆ by 1.8 Å, and another search could end elsewhere."]}, "run_times": ["structure search with the learned potential PET-MAD and D3 (204 atoms): 788 s on 16 vCPUs (AMD EPYC).", "r²SCAN+rVV10 potentials and edges of a bulk crystal in our DFT code, 2 runs (4 to 36 atoms): 6 to 29 s each on 16 vCPUs (Intel Xeon).", "HSE06 band edges of a bulk crystal in our DFT code (4 atoms): 9 s on 16 vCPUs (Intel Xeon).", "HSE06 band edges of a bulk crystal in our DFT code (36 atoms): 14 s on 60 vCPUs (AMD EPYC).", "r²SCAN+rVV10 relaxation of a slab in our DFT code, 3 runs (96 to 204 atoms): 95 to 711 s each on 16 vCPUs (Intel Xeon).", "r²SCAN+rVV10 single point of a slab in our DFT code, 3 runs (96 to 204 atoms): 41 to 228 s each on 16 vCPUs (AMD EPYC, Intel Xeon)."]}